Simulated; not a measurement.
{"formula": "Rb2GdF5", "space_group": "Pnma", "property": "Bader charges", "method": {"name": "r²SCAN, with Bader's analysis of the density", "program": "our DFT code", "known_error": "In our tests on over 100 crystals, our DFT code's and VASP's mean charges of an element differed by 0.01 e in the median, and by about 0.3 e at most, in perchlorates, where our DFT code's match a calculation with all the electrons."}, "notes": ["A Bader charge is not an oxidation state: in a salt it's usually smaller, and in an alloy it also counts how the atoms share the space.", "Our own script averages the atoms' charges, and gives any maximum of the density on a bond between two like atoms of a non-metal or metalloid to those atoms.", "The remaining notes are on the crystal's structure and ground state.", "The gap of a halide in r²SCAN is typically 25 to 35% too narrow, by our tests.", "r²SCAN can choose the wrong magnetic order, or give one to a crystal that really has none."], "caution": "The crystal's structure or ground state is in some doubt; see the notes after the results.", "structure": {"cell": {"a": 11.286, "b": 7.496, "c": 6.865}, "sites": [["Rb", "8d", 0.1705, 0.0031, 0.0387], ["Gd", "4c", 0.0026, 0.25, 0.5612], ["F", "4c", 0.014, 0.25, 0.8842], ["F", "4c", 0.1648, 0.25, 0.3757], ["F", "4c", 0.3124, 0.25, 0.8469], ["F", "8d", 0.0721, 0.5341, 0.6454]], "relaxed_in": "r²SCAN", "starting_structure": "a guess, made by putting other elements into another crystal's structure, and relaxing or resizing it with learned potentials"}, "values": {"mean_charges_e": {"Rb": 0.9, "Gd": 2.32, "F": -0.83}, "mean_basin_volumes_Å3": {"Rb": 24.5, "Gd": 14.4, "F": 16.3}}, "ground_state": {"method": "r²SCAN", "program": "our DFT code", "energy_above_hull_meV_per_atom": 0, "magnetic_order": "ferromagnetic", "kind_of_order_is_decided_in_this_method": false}, "notes_on_the_results": {"notes": ["The remaining notes are on the crystal's structure and ground state.", "The magnetic order is undecided, since the lowest states are too close to rank with confidence."]}, "run_times": {"this_property": ["Our DFT code, r²SCAN single point with Bader charges (32 atoms, 72 k-points, spin-polarised): 88 s on 16 vCPUs (Intel Xeon)."]}}